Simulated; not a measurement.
{"material": "Fm-3m Th(100) on I4₁/a SrMoO₄(001)", "family": "metals on semiconductors and insulators", "design": {"substrate": "SrMoO4", "film": "Th", "fit": 1}, "method": "One abrupt interface between two stoichiometric slabs in vacuum, at 0 K, with the film strained to the substrate. Indices are on the axes of each space group's standard setting. Each crystal was relaxed beforehand in r²SCAN+rVV10 in VASP. The learned potential PET-MAD ranked its faces and endings, and with D3 chose the arrangement, and but for magnetic metals and some other magnets set the film's thinning and inner displacements and each slab's far face, which DFT holds as they are. r²SCAN+rVV10 in our DFT code (PAW, 480 eV, dipole correction) relaxed up to 6 Å on each side of the interface, and the same atoms of each slab alone, for up to three pairs of endings. The values are those of the pair with the highest work of separation less the cost of its two cuts, which is the potential's less what the bare slabs gain in DFT. Band edges are those of the unstrained bulk crystals in HSE06, plus any spin–orbit shift from r²SCAN in VASP, lined up by the atoms' potentials in each slab's middle, and followed to the interface along any field there.", "check_against_measurements": {"summary": "The barriers were compared with published measurements on 249 pairs, whatever face was measured and with a pair's two barriers related by its measured gap, and were 0.45 eV off for electrons and 0.53 for holes (root mean square), with the largest misses on wide gaps. Their differences between two substrates under one metal beat predicting none, though for electrons only narrowly without the gaps of over 5 eV, but those between two metals on one substrate didn't: they were 0.44 eV off against 0.38, though 70% of those measured at 0.2 eV or more had the right sign. The works were compared with those of 62 pairs, mostly from liquid drops on ceramics or glass and then raised by 28% (the median by which the solid metals' calculated surface energies exceed their liquids' measured surface tensions), and were 0.76 J/m² too high on average, most of all on nitrides, SiC and diamond, and their differences were worse than predicting none (1.04 against 0.54 J/m²). The dipole is unchecked. Where two metals' barriers were calculated to differ by 0.65 eV or more, the measured difference was typically a third of that, so a ranking of metals is the calculation's, and may not hold in real contacts. The 25 electron barriers that were calculated at 0.6 eV or less, with 1.5 eV or more for holes, were 0.5 eV too low on average. About a fifth of the library was added after this comparison: most of its magnets, ordered alloys and semimetals, every crystal of over 24 atoms, and those with Pr, Nd or a noble gas. Eleven electron barriers with those metals, seven of them Cr's, were then 0.77 eV off, or 0.43 without Cr on BN, which was 2.2 eV too low. Three more were stopped unfinished.", "properties": {"electron barrier": {"bar": "missed, with an error in a change of substrate of 0.63 eV, against a bar of 0.40 and 1.31 for predicting no change", "least_change_taken_as_resolved": "0.65 eV"}, "hole barrier": {"bar": "missed, with an error in a change of substrate of 0.80 eV, against a bar of 0.40 and 1.71 for predicting no change", "least_change_taken_as_resolved": "0.8 eV"}}, "failed": {"a barrier's change between two metals on one substrate": "an error of 0.44 eV, against a bar of 0.40 and 0.38 for predicting no change", "work of separation": "an error in a change of 1.04 J/m², against a bar of 0.45 and 0.54 for predicting no change"}}, "known_limit": "Against measurements of liquid metals on crystals with a gap, this method's works of separation did worse than predicting no change. They are those of ideal, clean faces, and can be many times the measured ones, above all on diamond, SiC and nitrides. Our DFT code often warns that a k-mesh, which is shifted off Γ, lacks the crystal's symmetry. For 107 bulk crystals with that warning, the HSE06 gaps were within 0.1 eV of VASP's. Its effect on the slabs is untested.", "warnings": ["Nothing tests how far the two crystals would react in time, or whether this interface could be grown. Other faces, endings or oxygen contents can give very different values."], "substrate": {"formula": "SrMoO4", "space_group": "I4_1/a", "lattice_lengths_A": [5.392, 5.392, 11.893], "face": "(001)", "cells_in_the_ending": 1, "outer_planes_before_relaxing": "O₂, SrMo at 1.0 Å, O₂ at 2.0 Å, O₂ at 3.0 Å", "on_the_relaxed_bare_face": "each element's outermost atom lies at a depth of 0.0 Å for O, 1.0 Å for Sr and 1.0 Å for Mo", "hse06_gap_eV": 5.18, "r2scan_rvv10_gap_without_spin_orbit_coupling_eV": 4.1, "spin_orbit_coupling_included": true, "bare_ionisation_energy_eV": 8.21, "bare_electron_affinity_eV": 3.02}, "film": {"formula": "Th", "space_group": "Fm-3m", "lattice_lengths_A": [5.022, 5.022, 5.022], "face": "(100)", "cells_in_the_ending": 1, "outer_planes_before_relaxing": "Th, Th at 2.5 Å", "note": "The lattice lengths are the unstrained crystal's, and the bare levels the strained film's.", "bare_work_function_eV": 3.74}, "fit": "5 cells of Th(100) on 2 of SrMoO₄(001), with [031] along [110], in 58.1 Å² and 109 atoms; the film is strained by −4.0% and −4.0% in the plane and +8.2% along its normal", "values": {"electron_barrier_eV": 0.52, "hole_barrier_eV": 4.67, "work_of_separation_J_per_m2": 1.35, "shortest_distance_across_A": 2.29, "interface_dipole_eV": 0.2}, "standard_errors": {}, "definitions": {"electron_barrier_eV": "The substrate's conduction edge less the Fermi level.", "hole_barrier_eV": "The Fermi level less the substrate's valence edge.", "work_of_separation_J_per_m2": "The energy to part the interface into two relaxed slabs, with the film still strained.", "shortest_distance_across_A": "The shortest distance between an atom of the substrate and one of the film.", "interface_dipole_eV": "How far joining raises the film's levels against the substrate's, from where a common vacuum level puts them."}, "search": ["the learned potential PET-MAD, with D3's dispersion, relaxed 32 placings, and has a work of separation of 1.49 J/m² for this one", "SrMoO₄ ends, before relaxing and in one cell of its face, in O₂, SrMo at 1.0 Å, O₂ at 2.0 Å, O₂ at 3.0 Å"], "other_endings": [], "bonding": "shortest distance across 2.29 Å (Th–O, the film's atom first); contacts within 1.17 times their covalent radii and 0.7 Å of both atoms' shortest: Th–O 13.8 per nm² at 2.29–2.61 Å", "structure": {"cell_A": [[5.392, 5.392, 0.0], [-5.392, 5.392, 0.0], [0.0, 0.0, 46.08]], "symbols": "O O Sr Mo O O O O Sr Mo O O O O Sr Mo O O O O Sr Mo O O O O Sr Mo O O O O Sr Mo O O O O Sr Mo O O O O Sr Mo O O O O Sr Mo O O O O Sr Mo O O O O Sr Mo O O O O Sr Mo O O O O Sr Mo O O O O Sr Mo O O Th Th Th Th Th Th Th Th Th Th Th Th Th Th Th Th Th Th Th Th Th Th Th Th Th", "substrate_atoms": 84, "positions_from_the_learned_potential_A": [[0.83, 4.21, 7.02], [-0.84, 6.58, 7.02], [2.69, 2.7, 7.99], [5.39, 5.39, 8.01], [4.1, 4.54, 8.93], [-4.1, 6.24, 8.93], [1.27, 3.49, 9.95], [-1.27, 7.3, 9.95], [2.69, 5.39, 10.92], [-0.0, 8.09, 10.91], [-0.76, 9.35, 11.9], [0.76, 1.44, 11.9], [-1.93, 6.82, 12.92], [1.93, 3.97, 12.92], [5.39, 5.39, 13.9], [2.7, 2.7, 13.9], [1.42, 1.93, 14.88], [-1.42, 8.85, 14.88], [-1.42, 6.15, 15.89], [1.42, 4.63, 15.89], [-0.0, 8.09, 16.87], [2.7, 5.39, 16.87], [-3.46, 6.66, 17.85], [3.46, 4.12, 17.85], [0.76, 4.12, 18.86], [-0.76, 6.66, 18.86], [2.7, 2.7, 19.84], [5.39, 5.39, 19.84], [4.12, 4.63, 20.82], [-4.12, 6.15, 20.82], [1.26, 3.5, 21.79], [-1.21, 7.28, 21.97], [2.7, 5.4, 22.76], [-0.0, 8.09, 22.96], [-0.95, 9.21, 24.06], [0.85, 1.49, 23.72], [-1.87, 6.73, 24.92], [1.82, 4.17, 24.8], [0.16, 0.18, 25.65], [2.94, 2.95, 25.49], [1.55, 2.26, 26.81], [-1.4, 9.05, 26.98], [0.83, 9.61, 7.02], [-0.84, 1.18, 7.02], [2.69, 8.09, 7.99], [-0.0, 5.39, 8.01], [-1.29, 4.54, 8.93], [1.29, 6.24, 8.93], [1.27, 8.88, 9.95], [-1.27, 1.9, 9.95], [-2.7, 5.39, 10.92], [-0.0, 2.7, 10.91], [-0.76, 3.95, 11.9], [0.76, 6.83, 11.9], [3.46, 6.82, 12.92], [-3.46, 3.97, 12.92], [-0.0, 5.39, 13.9], [2.7, 8.09, 13.9], [1.42, 7.33, 14.88], [-1.42, 3.46, 14.88], [3.97, 6.15, 15.89], [-3.97, 4.63, 15.89], [-0.0, 2.7, 16.87], [-2.7, 5.39, 16.87], [1.93, 6.66, 17.85], [-1.93, 4.12, 17.85], [0.76, 9.51, 18.86], [-0.76, 1.27, 18.86], [2.7, 8.09, 19.84], [-0.0, 5.39, 19.84], [-1.27, 4.63, 20.82], [1.27, 6.15, 20.82], [1.21, 8.89, 21.98], [-1.26, 1.89, 21.79], [-2.7, 5.39, 22.79], [0.0, 2.7, 22.73], [-0.85, 3.9, 23.72], [0.95, 6.96, 24.06], [3.58, 6.62, 24.81], [-3.51, 4.05, 24.93], [-0.15, 5.21, 25.65], [2.45, 7.83, 25.5], [1.41, 7.11, 26.98], [-1.53, 3.12, 26.81], [-3.23, 3.77, 39.06], [3.25, 7.0, 36.56], [-3.22, 3.76, 33.92], [3.31, 7.11, 31.32], [-3.2, 3.65, 28.5], [0.0, 2.69, 39.06], [-4.3, 5.92, 36.56], [0.02, 2.68, 33.92], [-4.23, 5.88, 31.26], [0.01, 2.69, 28.44], [1.08, 5.93, 39.06], [2.17, 3.77, 36.56], [1.1, 5.92, 33.92], [2.12, 3.66, 31.33], [1.09, 5.99, 29.0], [4.32, 4.85, 39.06], [0.02, 8.08, 36.56], [4.33, 4.84, 33.92], [0.02, 8.08, 31.47], [4.31, 4.77, 28.99], [-2.15, 7.0, 39.06], [-1.06, 4.84, 36.56], [-2.14, 7.0, 33.92], [-1.12, 4.89, 31.26], [-2.17, 7.11, 28.5]], "relaxed_positions_A": [[0.83, 4.21, 7.02], [-0.84, 6.58, 7.02], [2.69, 2.7, 7.99], [5.39, 5.39, 8.01], [4.1, 4.54, 8.93], [-4.1, 6.24, 8.93], [1.27, 3.49, 9.95], [-1.27, 7.3, 9.95], [2.69, 5.39, 10.92], [-0.0, 8.09, 10.91], [-0.76, 9.35, 11.9], [0.76, 1.44, 11.9], [-1.93, 6.82, 12.92], [1.93, 3.97, 12.92], [5.39, 5.39, 13.9], [2.7, 2.7, 13.9], [1.42, 1.93, 14.88], [-1.42, 8.85, 14.88], [-1.42, 6.15, 15.89], [1.42, 4.63, 15.89], [0.0, 8.09, 16.87], [2.7, 5.39, 16.87], [-3.46, 6.66, 17.85], [3.46, 4.12, 17.85], [0.76, 4.12, 18.86], [-0.76, 6.66, 18.86], [2.7, 2.7, 19.84], [5.39, 5.39, 19.84], [4.12, 4.63, 20.82], [-4.12, 6.15, 20.82], [1.26, 3.51, 21.74], [-1.24, 7.29, 21.9], [2.7, 5.39, 22.84], [0.0, 8.09, 22.9], [-0.95, 9.2, 24.01], [0.84, 1.48, 23.66], [-1.87, 6.7, 24.82], [1.84, 4.14, 24.85], [0.15, 0.19, 25.61], [3.0, 2.89, 25.48], [1.56, 2.13, 26.75], [-1.29, 9.08, 26.92], [0.83, 9.61, 7.02], [-0.84, 1.18, 7.02], [2.69, 8.09, 7.99], [-0.0, 5.39, 8.01], [-1.29, 4.54, 8.93], [1.29, 6.24, 8.93], [1.27, 8.88, 9.95], [-1.27, 1.9, 9.95], [-2.7, 5.39, 10.92], [-0.0, 2.7, 10.91], [-0.76, 3.95, 11.9], [0.76, 6.83, 11.9], [3.46, 6.82, 12.92], [-3.46, 3.97, 12.92], [0.0, 5.39, 13.9], [2.7, 8.09, 13.9], [1.42, 7.33, 14.88], [-1.42, 3.46, 14.88], [3.97, 6.15, 15.89], [-3.97, 4.63, 15.89], [0.0, 2.7, 16.87], [-2.7, 5.39, 16.87], [1.93, 6.66, 17.85], [-1.93, 4.12, 17.85], [0.76, 9.51, 18.86], [-0.76, 1.27, 18.86], [2.7, 8.09, 19.84], [0.0, 5.39, 19.84], [-1.27, 4.63, 20.82], [1.27, 6.15, 20.82], [1.24, 8.89, 21.9], [-1.26, 1.88, 21.74], [-2.7, 5.39, 22.78], [0.0, 2.7, 22.69], [-0.84, 3.91, 23.66], [0.95, 6.98, 24.01], [3.55, 6.64, 24.85], [-3.52, 4.08, 24.82], [-0.15, 5.2, 25.61], [2.39, 7.89, 25.48], [1.29, 7.09, 26.92], [-1.56, 3.26, 26.75], [-3.25, 3.78, 38.96], [3.24, 7.01, 36.46], [-3.23, 3.77, 33.82], [3.27, 7.05, 31.25], [-3.24, 3.66, 28.4], [-0.01, 2.7, 38.96], [-4.31, 5.93, 36.46], [0.0, 2.69, 33.82], [-4.26, 5.95, 31.24], [0.0, 2.7, 28.38], [1.07, 5.93, 38.96], [2.16, 3.77, 36.46], [1.08, 5.93, 33.82], [2.13, 3.73, 31.25], [1.06, 5.94, 28.89], [4.3, 4.86, 38.96], [0.0, 8.09, 36.46], [4.32, 4.85, 33.82], [0.0, 8.09, 31.28], [4.33, 4.84, 28.89], [-2.17, 7.01, 38.96], [-1.08, 4.85, 36.46], [-2.15, 7.01, 33.82], [-1.13, 4.83, 31.24], [-2.15, 7.12, 28.41]], "largest_force_eV_per_A": 0.052}, "run_times": ["structure search with the learned potential PET-MAD and D3 (109 atoms): 351 s on 16 vCPUs (AMD EPYC).", "r²SCAN+rVV10 potentials and edges of a bulk crystal in our DFT code (12 atoms): 10 s on 16 vCPUs (Intel Xeon).", "HSE06 band edges of a bulk crystal in our DFT code (12 atoms): 11 s on 16 vCPUs (AMD EPYC).", "r²SCAN+rVV10 relaxation of a slab in our DFT code, 2 runs (84 to 109 atoms): 45 to 571 s each on 16 vCPUs (AMD EPYC, Intel Xeon).", "r²SCAN+rVV10 single point of a slab in our DFT code, 2 runs (84 to 109 atoms): 101 to 265 s each on 16 vCPUs (Intel Xeon).", "r²SCAN+rVV10 relaxation of a slab in our DFT code (25 atoms): 114 s on 16 vCPUs (Intel Xeon).", "r²SCAN+rVV10 single point of a slab in our DFT code (25 atoms): 100 s on 16 vCPUs (Intel Xeon)."]}